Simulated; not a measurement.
{"series": "Adsorption of compounds of Al on Si(100)-(2×1), with one NH₂ and one H on each dimer, and every NH₂ on the same side of the row, beyond DFT", "what_changes": "the ligands", "about": "These values are gathered from the members' own records, and the series may have further members that aren't given here. A pair of members is compared in the methods that have both. The methods disagree on it if two put it in opposite orders, each by more than any stated margin, and it's otherwise too close to tell if one is within that margin. Signs are counted likewise. A percentage is null where the mean size is within the margin. Agreement between methods doesn't show that they're right.", "quantities": [{"quantity": "adsorption energy, in eV", "methods_and_checks": ["Plane-wave PAW DFT, with one adsorbate in a periodic slab's cell. A learned potential proposed the poses, r²SCAN+rVV10 relaxed the best, and the other functionals took its lowest structure, which they relaxed again on metals and left as it was elsewhere, so another form may be lower in them. Each value is for the lowest structure found in which the adsorbate stays whole, counted from the clean slab and the free adsorbate, and is negative for binding. A member that reacted in every start, or in effect in its lowest structure, is missing. Reactions weren't searched for and no barrier was calculated, so a member with no remark on a lower product may be only metastable too. Members can also differ in their cell, as each one's coverage shows, and unlike surfaces in their slab's thickness and in how fully they're ended. The methods beyond DFT are single points on r²SCAN+rVV10's structures. The RPA takes the whole slab and PBEsol's orbitals, and rSE adds renormalised single excitations. A CCSD(T)-corrected value is RPA+rSE's on the slab, or failing that r²SCAN+rVV10's, plus CCSD(T)'s difference from it on a capped cluster."], "members": [{"member": "AlCl3", "note": "0.8 per nm²; Al bonded to the surface's N at 1.95 Å, hydrogen-bonded; counted from the monomer, though its vapour can be largely dimers; in r²SCAN+rVV10 its class is unchecked against measurements; in CCSD(T) its class is unchecked against measurements", "CCSD(T)-corrected": -2.09, "RPA+rSE": -2.09, "RPA": -1.96, "r²SCAN+rVV10": -2.11, "rev-vdW-DF2": -1.97, "RPBE-D3": -1.93, "HSE06-D3": -2.24, "ωB97M-V": -2.15}, {"member": "AlMe2Cl", "note": "0.8 per nm²; Al bonded to the surface's N at 2.01 Å, hydrogen-bonded; counted from the monomer, though its vapour can be largely dimers; in r²SCAN+rVV10 its class is unchecked against measurements; in CCSD(T) its class is unchecked against measurements", "CCSD(T)-corrected": -1.6, "RPA+rSE": -1.63, "RPA": -1.48, "r²SCAN+rVV10": -1.63, "rev-vdW-DF2": -1.51, "RPBE-D3": -1.45, "HSE06-D3": -1.71, "ωB97M-V": -1.66}, {"member": "AlMe3", "note": "0.8 per nm²; Al bonded to the surface's N at 2.04 Å; counted from the monomer, though its vapour can be largely dimers; in r²SCAN+rVV10 its class is unchecked against measurements; in CCSD(T) its class is unchecked against measurements", "CCSD(T)-corrected": -1.32, "RPA+rSE": -1.36, "RPA": -1.19, "r²SCAN+rVV10": -1.36, "rev-vdW-DF2": -1.22, "RPBE-D3": -1.19, "HSE06-D3": -1.42, "ωB97M-V": -1.38}], "agreement": {"margin": 0.05, "all methods": {"on_each_member's_sign": {"agree": 3, "disagree": 0}, "on_each_pair's_order": {"agree": 3, "disagree": 0}}, "RPA+rSE against CCSD(T)-corrected": {"on_each_member's_sign": {"agree": 3, "disagree": 0}, "on_each_pair's_order": {"agree": 3, "disagree": 0}, "mean_difference": -0.0233, "mean_absolute_difference_as_percent_of_the_mean_size": 1.4, "mean_absolute_difference_in_changes_between_members_as_percent_of_their_mean_size": 5.2}, "RPA against CCSD(T)-corrected": {"on_each_member's_sign": {"agree": 3, "disagree": 0}, "on_each_pair's_order": {"agree": 3, "disagree": 0}, "mean_difference": 0.127, "mean_absolute_difference_as_percent_of_the_mean_size": 7.6, "mean_absolute_difference_in_changes_between_members_as_percent_of_their_mean_size": 1.3}, "r²SCAN+rVV10 against CCSD(T)-corrected": {"on_each_member's_sign": {"agree": 3, "disagree": 0}, "on_each_pair's_order": {"agree": 3, "disagree": 0}, "mean_difference": -0.03, "mean_absolute_difference_as_percent_of_the_mean_size": 1.8, "mean_absolute_difference_in_changes_between_members_as_percent_of_their_mean_size": 2.6}, "rev-vdW-DF2 against CCSD(T)-corrected": {"on_each_member's_sign": {"agree": 3, "disagree": 0}, "on_each_pair's_order": {"agree": 3, "disagree": 0}, "mean_difference": 0.103, "mean_absolute_difference_as_percent_of_the_mean_size": 6.2, "mean_absolute_difference_in_changes_between_members_as_percent_of_their_mean_size": 3.9}, "RPBE-D3 against CCSD(T)-corrected": {"on_each_member's_sign": {"agree": 3, "disagree": 0}, "on_each_pair's_order": {"agree": 3, "disagree": 0}, "mean_difference": 0.147, "mean_absolute_difference_as_percent_of_the_mean_size": 8.8, "mean_absolute_difference_in_changes_between_members_as_percent_of_their_mean_size": 3.9}, "HSE06-D3 against CCSD(T)-corrected": {"on_each_member's_sign": {"agree": 3, "disagree": 0}, "on_each_pair's_order": {"agree": 3, "disagree": 0}, "mean_difference": -0.12, "mean_absolute_difference_as_percent_of_the_mean_size": 7.2, "mean_absolute_difference_in_changes_between_members_as_percent_of_their_mean_size": 6.5}, "ωB97M-V against CCSD(T)-corrected": {"on_each_member's_sign": {"agree": 3, "disagree": 0}, "on_each_pair's_order": {"agree": 3, "disagree": 0}, "mean_difference": -0.06, "mean_absolute_difference_as_percent_of_the_mean_size": 3.6, "mean_absolute_difference_in_changes_between_members_as_percent_of_their_mean_size": 0.0}}}]}